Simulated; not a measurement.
{"series": "Adsorption of WCl6 on bare oxides", "what_changes": "the oxide", "about": "These values are gathered from the members' own records, and the series may have further members that aren't given here. A pair of members is compared in the methods that have both. The methods disagree on it if two put it in opposite orders, each by more than any stated margin, and it's otherwise too close to tell if one is within that margin. Signs are counted likewise. A percentage is null where the mean size is within the margin. Agreement between methods doesn't show that they're right.", "quantities": [{"quantity": "adsorption energy, in eV", "methods_and_checks": ["Plane-wave PAW DFT, with one adsorbate in a periodic slab's cell. A learned potential proposed the poses, r²SCAN+rVV10 relaxed the best, and the other functionals took its lowest structure, which they relaxed again on metals and left as it was elsewhere, so another form may be lower in them. Each value is for the lowest structure found in which the adsorbate stays whole, counted from the clean slab and the free adsorbate, and is negative for binding. A member that reacted in every start, or in effect in its lowest structure, is missing. Reactions weren't searched for and no barrier was calculated, so a member with no remark on a lower product may be only metastable too. Members can also differ in their cell, as each one's coverage shows, and unlike surfaces in their slab's thickness and in how fully they're ended."], "members": [{"member": "bare α-Al₂O₃(0001)", "note": "0.7 per nm²; Cl bonded to the surface's Al at 2.34 Å; the search also met a lower product of a reaction, at -3.22 eV in r²SCAN+rVV10; its class is unchecked against measurements", "r²SCAN+rVV10": -1.03, "rev-vdW-DF2": -0.91, "RPBE-D3": -1.01, "HSE06-D3": -1.23, "ωB97M-V": -0.97}, {"member": "bare anatase TiO₂(101)", "note": "0.9 per nm²; Cl bonded to the surface's Ti at 2.92 Å; the search also met a lower product of a reaction, at -1.80 eV in r²SCAN+rVV10; its class is unchecked against measurements", "r²SCAN+rVV10": -0.79, "rev-vdW-DF2": -0.62, "RPBE-D3": -0.65, "HSE06-D3": -1.03, "ωB97M-V": -0.81}, {"member": "bare monoclinic ZrO₂(-111)", "note": "0.8 per nm²; W bonded to the surface's O at 1.84 Å, with 1 Zr–O bond of the slab opened; the search also met a lower product of a reaction, at -3.48 eV in r²SCAN+rVV10; its class is unchecked against measurements", "r²SCAN+rVV10": -1.76, "rev-vdW-DF2": -1.36, "RPBE-D3": -1.06, "HSE06-D3": -2.31, "ωB97M-V": -2.18}, {"member": "bare monoclinic HfO₂(-111)", "note": "0.8 per nm²; W bonded to the surface's O at 1.85 Å, with 1 Hf–O bond of the slab opened; the search also met a lower product of a reaction, at -3.50 eV in r²SCAN+rVV10; its class is unchecked against measurements", "r²SCAN+rVV10": -1.71, "rev-vdW-DF2": -1.24, "RPBE-D3": -0.94, "HSE06-D3": -2.12, "ωB97M-V": -2.04}], "agreement": {"margin": 0.05, "all methods": {"on_each_member's_sign": {"agree": 4, "disagree": 0}, "on_each_pair's_order": {"agree": 3, "disagree": 1, "too_close_to_tell": 2}}, "rev-vdW-DF2 against r²SCAN+rVV10": {"on_each_member's_sign": {"agree": 4, "disagree": 0}, "on_each_pair's_order": {"agree": 5, "disagree": 0, "too_close_to_tell": 1}, "mean_difference": 0.29, "mean_absolute_difference_as_percent_of_the_mean_size": 21.9, "mean_absolute_difference_in_changes_between_members_as_percent_of_their_mean_size": 35.7}, "RPBE-D3 against r²SCAN+rVV10": {"on_each_member's_sign": {"agree": 4, "disagree": 0}, "on_each_pair's_order": {"agree": 3, "disagree": 1, "too_close_to_tell": 2}, "mean_difference": 0.407, "mean_absolute_difference_as_percent_of_the_mean_size": 30.8, "mean_absolute_difference_in_changes_between_members_as_percent_of_their_mean_size": 78.3}, "HSE06-D3 against r²SCAN+rVV10": {"on_each_member's_sign": {"agree": 4, "disagree": 0}, "on_each_pair's_order": {"agree": 5, "disagree": 0, "too_close_to_tell": 1}, "mean_difference": -0.35, "mean_absolute_difference_as_percent_of_the_mean_size": 26.5, "mean_absolute_difference_in_changes_between_members_as_percent_of_their_mean_size": 34.0}, "ωB97M-V against r²SCAN+rVV10": {"on_each_member's_sign": {"agree": 4, "disagree": 0}, "on_each_pair's_order": {"agree": 5, "disagree": 0, "too_close_to_tell": 1}, "mean_difference": -0.178, "mean_absolute_difference_as_percent_of_the_mean_size": 15.7, "mean_absolute_difference_in_changes_between_members_as_percent_of_their_mean_size": 48.7}}}]}